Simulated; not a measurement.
{"material": "Cc Cu₂GeSe₃(010) on Fd-3m La₂Hf₂O₇(110)", "family": "junctions of semiconductors and insulators", "design": {"substrate": "La2Hf2O7", "film": "Cu2GeSe3", "fit": 1}, "method": "One abrupt interface between two stoichiometric slabs in vacuum, at 0 K, with the film strained to the substrate. Indices are on the axes of each space group's standard setting. Each crystal was relaxed beforehand in r²SCAN+rVV10 in VASP. The learned potential PET-MAD ranked its faces and endings, and with D3 chose the arrangement, and but for magnetic metals and some other magnets set the film's thinning and inner displacements and each slab's far face, which DFT holds as they are. r²SCAN+rVV10 in our DFT code (PAW, 480 eV, dipole correction) relaxed up to 6 Å on each side of the interface, and the same atoms of each slab alone, for up to three pairs of endings. The values are those of the pair with the highest work of separation less the cost of its two cuts, which is the potential's less what the bare slabs gain in DFT. Band edges are those of the unstrained bulk crystals in HSE06, plus any spin–orbit shift from r²SCAN in VASP, lined up by the atoms' potentials in each slab's middle, and followed to the interface along any field there.", "check_against_measurements": {"summary": "The valence offsets were compared with published measurements on 103 pairs, whatever face was measured, and the conduction offsets on 40, many of them derived from measured gaps. They were 0.91 and 0.93 eV off (root mean square). Half of the valence offsets were within 0.38 eV, but 19 missed by over 1 eV, and the worst by 3.9 eV. Sorted afterwards, those with a face that is said to be made neutral by a partly filled plane, or with a warning of a field, did no better than predicting no change, and those with a gap of over 6 eV were about 1.2 eV off. The work and the dipole are unchecked. About a fifth of the library was added after this comparison: most of its magnets, ordered alloys and semimetals, every crystal of over 24 atoms, and those with Pr, Nd or a noble gas.", "properties": {"valence offset": {"bar": "missed, with a mean error in a change of 0.92 eV, against a bar of 0.35 and 1.76 for predicting no change", "least_change_taken_as_resolved": "0.95 eV"}, "conduction offset": {"bar": "missed, with a mean error in a change of 0.70 eV, against a bar of 0.35 and 1.42 for predicting no change", "least_change_taken_as_resolved": "0.95 eV"}}}, "known_limit": "An outer plane is only partly filled on La₂Hf₂O₇(110) (which keeps O₂ of a plane of O₄). Such a face's bare levels may be far from a real surface's, and so may the line-up where the crystals hardly bond. The comparison with measurements didn't count these among its partly filled polar planes. Our DFT code often warns that a k-mesh, which is shifted off Γ, lacks the crystal's symmetry. For 107 bulk crystals with that warning, the HSE06 gaps were within 0.1 eV of VASP's. Its effect on the slabs is untested.", "warnings": ["Nothing tests whether the two crystals would react, or whether this interface could be grown. Other faces, endings or oxygen contents can give very different values."], "caution": "Some of these results are doubtful; see the notes after them.", "substrate": {"formula": "La2Hf2O7", "space_group": "Fd-3m", "lattice_lengths_A": [10.736, 10.736, 10.736], "face": "(110)", "cells_in_the_ending": 1, "outer_planes_before_relaxing": "O₂, LaHf at 0.3 Å, O₂ at 0.7 Å, La₂Hf₂O₆ at 2.2 Å", "hse06_gap_eV": 5.9, "r2scan_rvv10_gap_without_spin_orbit_coupling_eV": 4.76, "spin_orbit_coupling_included": true, "bare_ionisation_energy_eV": 6.66, "bare_electron_affinity_eV": 0.76}, "film": {"formula": "Cu2GeSe3", "space_group": "Cc", "lattice_lengths_A": [6.754, 11.783, 6.797], "face": "(010)", "cells_in_the_ending": 1, "outer_planes_before_relaxing": "CuGeSe₂, Cu₂Se₂ at 1.9 Å", "note": "The lattice lengths are the unstrained crystal's, and the bare levels the strained film's.", "hse06_gap_eV": 0.48, "r2scan_rvv10_gap_without_spin_orbit_coupling_eV": 0.08, "spin_orbit_coupling_included": true, "bare_ionisation_energy_eV": 5.32, "bare_electron_affinity_eV": 4.84}, "fit": "2 cells of Cu₂GeSe₃(010) on 1 of La₂Hf₂O₇(110), with [101] along [1-10], in 81.5 Å² and 206 atoms; the film is strained by −2.6% and −3.5% in the plane and +2.5% along its normal", "values": {"valence_offset_eV": 2.4, "conduction_offset_eV": -3.02, "work_of_separation_J_per_m2": 0.82, "shortest_distance_across_A": 1.8, "interface_dipole_eV": 1.06, "alignment": "straddling (type I), with the lower conduction edge in Cu₂GeSe₃ and the higher valence edge in Cu₂GeSe₃"}, "standard_errors": {}, "definitions": {"valence_offset_eV": "The film's valence edge less the substrate's.", "conduction_offset_eV": "The film's conduction edge less the substrate's.", "work_of_separation_J_per_m2": "The energy to part the interface into two relaxed slabs, with the film still strained.", "shortest_distance_across_A": "The shortest distance between an atom of the substrate and one of the film.", "interface_dipole_eV": "How far joining raises the film's levels against the substrate's, from where a common vacuum level puts them."}, "search": ["the learned potential PET-MAD, with D3's dispersion, relaxed 32 placings, and has a work of separation of 0.84 J/m² for this one", "La₂Hf₂O₇ ends, before relaxing and in one cell of its face, in O₂, LaHf at 0.3 Å, O₂ at 0.7 Å, La₂Hf₂O₆ at 2.2 Å", "Cu₂GeSe₃ ends, before relaxing and in one cell of its face, in CuGeSe₂, Cu₂Se₂ at 1.9 Å"], "other_endings": [], "bonding": "shortest distance across 1.80 Å (Ge–O, the film's atom first); contacts within 1.17 times their covalent radii and 0.7 Å of both atoms' shortest: Ge–O 1.2 per nm² at 1.80 Å, Cu–O 1.2 per nm² at 1.99 Å, Se–Hf 1.2 per nm² at 2.88 Å, Se–La 1.2 per nm² at 2.96 Å", "structure": {"cell_A": [[7.592, 0.0, 0.0], [0.0, 10.736, 0.0], [0.0, 0.0, 57.6]], "symbols": "O O La Hf O O La La Hf Hf O O O O O O O O O O La La Hf Hf O O O O La La Hf Hf O O O O O O O O O O La La Hf Hf O O O O La La Hf Hf O O O O O O O O O O La La Hf Hf O O O O La La Hf Hf O O O O O O O O O O La La Hf Hf O O O O La La Hf Hf O O O O O O O O La Hf O O Se Se Cu Ge Cu Se Se Cu Ge Cu Se Se Se Se Cu Ge Cu Se Se Cu Ge Cu Se Se Se Se Cu Ge Cu Se Se Cu Ge Cu Se Se Se Se Cu Ge Cu Se Se Cu Ge Cu Se Se Se Se Cu Ge Cu Se Se Cu Ge Cu Se Se Se Se Cu Ge Cu Se Se Cu Ge Cu Se Se Se Se Cu Ge Cu Se Se Cu Ge Cu Se Se Se Se Cu Ge Cu Se Se Cu Ge Cu Se Se", "substrate_atoms": 110, "positions_from_the_learned_potential_A": [[5.9, 8.11, 7.01], [1.69, 8.11, 7.01], [3.79, 9.57, 7.22], [7.59, 9.23, 7.35], [1.48, 0.01, 7.57], [6.12, 0.01, 7.57], [1.92, 6.7, 8.98], [5.67, 6.7, 8.98], [1.8, 1.2, 9.17], [5.79, 1.2, 9.17], [3.79, 8.3, 9.03], [0.0, 5.51, 9.12], [0.0, 2.12, 9.1], [3.8, 0.72, 8.84], [0.0, 8.55, 9.16], [3.8, 5.18, 9.09], [1.58, 10.7, 10.67], [2.26, 2.7, 10.53], [5.34, 2.7, 10.53], [6.01, 10.7, 10.67], [7.59, 4.04, 10.83], [3.8, 9.26, 11.07], [7.59, 9.32, 11.06], [3.79, 4.1, 10.86], [6.01, 8.07, 11.34], [5.35, 5.36, 11.36], [2.24, 5.36, 11.36], [1.58, 8.07, 11.35], [5.69, 1.34, 12.88], [1.9, 1.34, 12.88], [5.69, 6.71, 12.88], [1.9, 6.71, 12.88], [7.59, 2.68, 12.88], [3.8, 10.74, 12.88], [3.8, 7.57, 12.88], [0.0, 5.85, 12.88], [3.8, 3.16, 12.88], [0.0, 10.26, 12.88], [5.35, 5.37, 14.44], [6.03, 8.05, 14.44], [1.56, 8.05, 14.44], [2.24, 5.37, 14.44], [3.8, 9.39, 14.78], [0.0, 4.03, 14.78], [3.8, 4.03, 14.78], [0.0, 9.39, 14.78], [2.24, 2.68, 15.12], [1.56, 10.74, 15.12], [6.03, 10.74, 15.12], [5.35, 2.68, 15.12], [1.9, 6.71, 16.68], [5.69, 6.71, 16.68], [1.9, 1.34, 16.68], [5.69, 1.34, 16.68], [3.8, 8.05, 16.68], [0.0, 5.37, 16.68], [0.0, 2.2, 16.68], [3.8, 0.48, 16.68], [0.0, 8.53, 16.68], [3.8, 4.89, 16.68], [1.56, 0.0, 18.23], [2.24, 2.68, 18.23], [5.35, 2.68, 18.23], [6.03, 0.0, 18.23], [0.0, 4.03, 18.57], [3.8, 9.39, 18.57], [0.0, 9.39, 18.57], [3.8, 4.03, 18.57], [6.03, 8.05, 18.91], [5.35, 5.37, 18.91], [2.24, 5.37, 18.91], [1.56, 8.05, 18.91], [5.65, 1.42, 20.47], [1.91, 1.39, 20.44], [5.71, 6.68, 20.46], [1.89, 6.67, 20.47], [7.59, 2.71, 20.49], [3.79, 10.73, 20.47], [3.8, 7.57, 20.46], [7.59, 5.86, 20.43], [3.81, 3.18, 20.48], [0.0, 10.24, 20.48], [5.38, 5.37, 22.02], [6.03, 8.04, 22.03], [1.55, 8.07, 21.97], [2.24, 5.35, 21.97], [3.75, 9.2, 22.27], [0.03, 4.06, 22.51], [3.8, 4.11, 22.48], [7.59, 9.32, 22.33], [2.23, 2.74, 22.72], [1.61, 10.73, 22.65], [5.97, 10.71, 22.64], [5.36, 2.72, 22.74], [1.95, 6.63, 24.65], [5.66, 6.65, 24.3], [1.83, 1.29, 24.11], [5.78, 1.23, 24.13], [3.8, 8.18, 24.32], [0.02, 5.52, 24.23], [7.59, 2.16, 24.26], [3.8, 0.96, 24.55], [0.01, 8.53, 24.27], [3.81, 5.14, 24.24], [1.56, 10.68, 25.57], [6.04, 10.58, 25.56], [3.74, 9.7, 26.15], [0.07, 9.4, 26.07], [6.01, 8.1, 26.66], [1.7, 8.21, 26.5], [5.75, 3.1, 50.48], [1.95, 3.15, 50.59], [0.07, 4.07, 49.54], [3.84, 4.11, 49.72], [1.97, 2.11, 48.43], [3.92, 5.91, 48.23], [3.87, 0.6, 48.2], [2.03, 7.38, 48.33], [0.18, 4.65, 46.27], [3.79, 4.64, 46.23], [5.76, 3.26, 46.24], [1.96, 3.14, 46.25], [3.89, 5.83, 44.2], [3.85, 0.6, 44.21], [1.9, 1.98, 44.18], [2.08, 7.31, 44.17], [0.1, 4.64, 42.24], [5.79, 3.25, 42.21], [2.0, 3.25, 42.19], [3.89, 4.64, 42.16], [2.08, 1.94, 40.23], [1.9, 7.34, 40.22], [3.85, 5.97, 40.19], [3.89, 0.47, 40.2], [5.78, 3.15, 38.16], [1.95, 3.29, 38.17], [0.0, 4.66, 38.14], [3.98, 4.63, 38.12], [2.0, 1.95, 36.2], [3.9, 5.93, 36.17], [3.89, 0.57, 36.15], [2.0, 7.32, 36.11], [0.19, 4.63, 34.19], [3.8, 4.66, 34.17], [5.75, 3.28, 34.15], [1.99, 3.15, 34.16], [3.89, 5.82, 32.11], [3.85, 0.54, 32.11], [1.94, 1.97, 32.09], [2.11, 7.31, 32.07], [0.19, 4.7, 30.16], [5.75, 3.47, 30.27], [1.98, 3.23, 30.14], [3.73, 4.78, 29.92], [1.91, 2.21, 27.91], [1.98, 7.07, 28.21], [3.93, 5.77, 27.75], [3.86, 0.82, 28.39], [1.96, 8.46, 50.48], [5.74, 8.52, 50.59], [3.87, 9.43, 49.54], [0.04, 9.48, 49.72], [5.77, 7.48, 48.43], [0.13, 0.54, 48.23], [0.07, 5.97, 48.2], [5.83, 2.01, 48.33], [3.97, 10.02, 46.27], [7.59, 10.01, 46.23], [1.96, 8.63, 46.24], [5.76, 8.51, 46.25], [0.09, 0.47, 44.2], [0.05, 5.97, 44.21], [5.69, 7.35, 44.18], [5.88, 1.94, 44.17], [3.89, 10.01, 42.24], [2.0, 8.62, 42.21], [5.79, 8.62, 42.19], [0.1, 10.0, 42.16], [5.88, 7.31, 40.23], [5.7, 1.98, 40.22], [0.05, 0.6, 40.19], [0.09, 5.84, 40.2], [1.99, 8.52, 38.16], [5.75, 8.66, 38.17], [3.8, 10.03, 38.14], [0.19, 9.99, 38.12], [5.79, 7.32, 36.2], [0.1, 0.57, 36.17], [0.1, 5.93, 36.15], [5.79, 1.95, 36.11], [3.98, 9.99, 34.19], [0.0, 10.03, 34.17], [1.95, 8.65, 34.15], [5.78, 8.52, 34.16], [0.09, 0.51, 32.18], [0.06, 6.0, 32.16], [5.68, 7.36, 32.08], [5.86, 1.97, 32.08], [3.87, 9.9, 30.06], [1.94, 8.56, 30.1], [5.76, 8.5, 30.03], [0.02, 9.94, 30.23], [5.89, 7.05, 28.1], [5.94, 1.69, 28.82], [0.19, 0.48, 28.27], [0.12, 5.58, 27.97]], "relaxed_positions_A": [[5.9, 8.11, 7.01], [1.69, 8.11, 7.01], [3.79, 9.57, 7.22], [7.59, 9.23, 7.35], [1.48, 0.01, 7.57], [6.12, 0.01, 7.57], [1.92, 6.7, 8.98], [5.67, 6.7, 8.98], [1.8, 1.2, 9.17], [5.79, 1.2, 9.17], [3.79, 8.3, 9.03], [0.0, 5.51, 9.12], [0.0, 2.12, 9.1], [3.8, 0.72, 8.84], [0.0, 8.55, 9.16], [3.8, 5.18, 9.09], [1.58, 10.7, 10.67], [2.26, 2.7, 10.53], [5.34, 2.7, 10.53], [6.01, 10.7, 10.67], [7.59, 4.04, 10.83], [3.8, 9.26, 11.07], [7.59, 9.32, 11.06], [3.79, 4.1, 10.86], [6.01, 8.07, 11.34], [5.35, 5.36, 11.36], [2.24, 5.36, 11.36], [1.58, 8.07, 11.35], [5.69, 1.34, 12.88], [1.9, 1.34, 12.88], [5.69, 6.71, 12.88], [1.9, 6.71, 12.88], [7.59, 2.68, 12.88], [3.8, 10.74, 12.88], [3.8, 7.57, 12.88], [0.0, 5.85, 12.88], [3.8, 3.16, 12.88], [0.0, 10.26, 12.88], [5.35, 5.37, 14.44], [6.03, 8.05, 14.44], [1.56, 8.05, 14.44], [2.24, 5.37, 14.44], [3.8, 9.39, 14.78], [0.0, 4.03, 14.78], [3.8, 4.03, 14.78], [0.0, 9.39, 14.78], [2.24, 2.68, 15.12], [1.56, 10.74, 15.12], [6.03, 10.74, 15.12], [5.35, 2.68, 15.12], [1.9, 6.71, 16.68], [5.69, 6.71, 16.68], [1.9, 1.34, 16.68], [5.69, 1.34, 16.68], [3.8, 8.05, 16.68], [0.0, 5.37, 16.68], [0.0, 2.2, 16.68], [3.8, 0.48, 16.68], [0.0, 8.53, 16.68], [3.8, 4.89, 16.68], [1.56, 0.0, 18.23], [2.24, 2.68, 18.23], [5.35, 2.68, 18.23], [6.03, 0.0, 18.23], [0.0, 4.03, 18.57], [3.8, 9.39, 18.57], [0.0, 9.39, 18.57], [3.8, 4.03, 18.57], [6.03, 8.05, 18.91], [5.35, 5.37, 18.91], [2.24, 5.37, 18.91], [1.56, 8.05, 18.91], [5.66, 1.41, 20.46], [1.92, 1.4, 20.43], [5.71, 6.68, 20.45], [1.88, 6.67, 20.47], [7.59, 2.71, 20.5], [3.79, 10.74, 20.47], [3.8, 7.57, 20.47], [7.59, 5.86, 20.44], [3.8, 3.19, 20.49], [0.0, 10.24, 20.48], [5.38, 5.38, 22.03], [6.04, 8.03, 22.03], [1.55, 8.05, 22.01], [2.24, 5.35, 21.99], [3.76, 9.22, 22.27], [0.03, 4.04, 22.51], [3.8, 4.11, 22.48], [7.59, 9.32, 22.33], [2.23, 2.73, 22.73], [1.61, 10.72, 22.66], [5.97, 10.71, 22.64], [5.36, 2.72, 22.74], [1.95, 6.65, 24.55], [5.67, 6.66, 24.25], [1.83, 1.28, 24.11], [5.77, 1.23, 24.12], [3.81, 8.21, 24.33], [0.02, 5.52, 24.23], [7.59, 2.14, 24.25], [3.8, 0.92, 24.52], [-0.01, 8.54, 24.28], [3.8, 5.15, 24.25], [1.55, 10.69, 25.6], [6.05, 10.58, 25.56], [3.76, 9.71, 26.14], [0.07, 9.4, 26.08], [6.0, 8.13, 26.73], [1.7, 8.19, 26.49], [5.75, 3.11, 50.57], [1.95, 3.17, 50.68], [0.07, 4.08, 49.63], [3.84, 4.13, 49.8], [1.97, 2.13, 48.51], [3.92, 5.93, 48.32], [3.87, 0.62, 48.28], [2.03, 7.39, 48.42], [0.17, 4.67, 46.35], [3.79, 4.65, 46.31], [5.75, 3.28, 46.33], [1.96, 3.16, 46.34], [3.88, 5.85, 44.29], [3.85, 0.62, 44.3], [1.9, 1.99, 44.27], [2.08, 7.33, 44.25], [0.1, 4.65, 42.33], [5.79, 3.27, 42.29], [1.99, 3.27, 42.27], [3.89, 4.65, 42.24], [2.08, 1.96, 40.32], [1.9, 7.36, 40.3], [3.85, 5.98, 40.27], [3.88, 0.48, 40.28], [5.78, 3.17, 38.24], [1.95, 3.3, 38.25], [-0.0, 4.68, 38.23], [3.98, 4.64, 38.21], [1.99, 1.97, 36.29], [3.89, 5.95, 36.25], [3.89, 0.58, 36.23], [1.99, 7.34, 36.2], [0.18, 4.64, 34.27], [3.8, 4.68, 34.26], [5.75, 3.3, 34.23], [1.99, 3.17, 34.24], [3.88, 5.82, 32.18], [3.83, 0.55, 32.19], [1.91, 1.95, 32.2], [2.1, 7.32, 32.15], [0.14, 4.69, 30.25], [5.73, 3.45, 30.31], [1.94, 3.21, 30.23], [3.71, 4.74, 30.02], [1.86, 2.24, 27.98], [1.96, 7.14, 28.17], [3.91, 5.79, 27.9], [3.78, 0.77, 28.48], [1.96, 8.48, 50.57], [5.74, 8.54, 50.68], [3.87, 9.45, 49.63], [0.04, 9.5, 49.8], [5.76, 7.5, 48.51], [0.12, 0.56, 48.32], [0.07, 5.99, 48.28], [5.82, 2.03, 48.42], [3.97, 10.03, 46.35], [7.58, 10.02, 46.31], [1.96, 8.65, 46.33], [5.76, 8.53, 46.34], [0.09, 0.48, 44.29], [0.05, 5.99, 44.3], [5.69, 7.36, 44.27], [5.88, 1.96, 44.25], [3.89, 10.02, 42.33], [2.0, 8.63, 42.29], [5.79, 8.64, 42.27], [0.1, 10.02, 42.24], [5.88, 7.33, 40.32], [5.69, 1.99, 40.3], [0.05, 0.62, 40.27], [0.09, 5.85, 40.28], [1.99, 8.53, 38.24], [5.74, 8.67, 38.25], [3.79, 10.05, 38.23], [0.18, 10.01, 38.21], [5.79, 7.34, 36.29], [0.1, 0.58, 36.25], [0.1, 5.95, 36.23], [5.79, 1.97, 36.2], [3.98, 10.01, 34.27], [-0.0, 10.04, 34.26], [1.95, 8.67, 34.23], [5.78, 8.54, 34.24], [0.08, 0.48, 32.24], [0.04, 6.01, 32.24], [5.66, 7.36, 32.17], [5.85, 1.97, 32.15], [3.84, 9.9, 30.19], [1.93, 8.54, 30.14], [5.76, 8.52, 30.12], [0.05, 9.95, 30.27], [5.87, 7.08, 28.18], [5.86, 1.66, 28.86], [0.13, 0.48, 28.31], [0.1, 5.63, 28.09]], "largest_force_eV_per_A": 0.07}, "notes_on_the_results": {"warnings": ["The joined cell has next to no gap in r²SCAN, so the offsets depend on how the states there are filled."]}, "run_times": ["structure search with the learned potential PET-MAD and D3 (206 atoms): 387 s on 16 vCPUs (Intel Xeon).", "r²SCAN+rVV10 potentials and edges of a bulk crystal in our DFT code, 2 runs (12 to 22 atoms): 9 to 21 s each on 16 vCPUs (AMD EPYC).", "HSE06 band edges of a bulk crystal in our DFT code (22 atoms): 20 s on 60 vCPUs (AMD EPYC).", "HSE06 band edges of a bulk crystal in our DFT code (12 atoms): 28 s on 16 vCPUs (AMD EPYC).", "r²SCAN+rVV10 relaxation of a slab in our DFT code, 3 runs (96 to 206 atoms): 88 to 1,324 s each on 16 vCPUs (AMD EPYC).", "r²SCAN+rVV10 single point of a slab in our DFT code, 3 runs (96 to 206 atoms): 129 to 751 s each on 16 vCPUs (AMD EPYC, Intel Xeon)."]}